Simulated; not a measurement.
{"material": "Fd-3m Ti₂C(110) on Fm-3m CaO(100)", "family": "metals on semiconductors and insulators", "design": {"substrate": "CaO", "film": "Ti2C", "fit": 1}, "method": "One abrupt interface between two stoichiometric slabs in vacuum, at 0 K, with the film strained to the substrate. Indices are on the axes of each space group's standard setting. Each crystal was relaxed beforehand in r²SCAN+rVV10 in VASP. The learned potential PET-MAD ranked its faces and endings, and with D3 chose the arrangement, and but for magnetic metals and some other magnets set the film's thinning and inner displacements and each slab's far face, which DFT holds as they are. r²SCAN+rVV10 in our DFT code (PAW, 480 eV, dipole correction) relaxed up to 6 Å on each side of the interface, and the same atoms of each slab alone, for up to three pairs of endings. The values are those of the pair with the highest work of separation less the cost of its two cuts, which is the potential's less what the bare slabs gain in DFT. Band edges are those of the unstrained bulk crystals in HSE06, plus any spin–orbit shift from r²SCAN in VASP, lined up by the atoms' potentials in each slab's middle, and followed to the interface along any field there.", "check_against_measurements": {"summary": "The barriers were compared with published measurements on 249 pairs, whatever face was measured and with a pair's two barriers related by its measured gap, and were 0.45 eV off for electrons and 0.53 for holes (root mean square), with the largest misses on wide gaps. Their differences between two substrates under one metal beat predicting none, though for electrons only narrowly without the gaps of over 5 eV, but those between two metals on one substrate didn't: they were 0.44 eV off against 0.38, though 70% of those measured at 0.2 eV or more had the right sign. The works were compared with those of 62 pairs, mostly from liquid drops on ceramics or glass and then raised by 28% (the median by which the solid metals' calculated surface energies exceed their liquids' measured surface tensions), and were 0.76 J/m² too high on average, most of all on nitrides, SiC and diamond, and their differences were worse than predicting none (1.04 against 0.54 J/m²). The dipole is unchecked. Where two metals' barriers were calculated to differ by 0.65 eV or more, the measured difference was typically a third of that, so a ranking of metals is the calculation's, and may not hold in real contacts. The 25 electron barriers that were calculated at 0.6 eV or less, with 1.5 eV or more for holes, were 0.5 eV too low on average. About a fifth of the library was added after this comparison: most of its magnets, ordered alloys and semimetals, every crystal of over 24 atoms, and those with Pr, Nd or a noble gas. Eleven electron barriers with those metals, seven of them Cr's, were then 0.77 eV off, or 0.43 without Cr on BN, which was 2.2 eV too low. Three more were stopped unfinished.", "properties": {"electron barrier": {"bar": "missed, with an error in a change of substrate of 0.63 eV, against a bar of 0.40 and 1.31 for predicting no change", "least_change_taken_as_resolved": "0.65 eV"}, "hole barrier": {"bar": "missed, with an error in a change of substrate of 0.80 eV, against a bar of 0.40 and 1.71 for predicting no change", "least_change_taken_as_resolved": "0.8 eV"}}, "failed": {"a barrier's change between two metals on one substrate": "an error of 0.44 eV, against a bar of 0.40 and 0.38 for predicting no change", "work of separation": "an error in a change of 1.04 J/m², against a bar of 0.45 and 0.54 for predicting no change"}}, "known_limit": "Against measurements of liquid metals on crystals with a gap, this method's works of separation did worse than predicting no change. They are those of ideal, clean faces, and can be many times the measured ones, above all on diamond, SiC and nitrides. Our DFT code often warns that a k-mesh, which is shifted off Γ, lacks the crystal's symmetry. For 107 bulk crystals with that warning, the HSE06 gaps were within 0.1 eV of VASP's. Its effect on the slabs is untested.", "warnings": ["Nothing tests how far the two crystals would react in time, or whether this interface could be grown. Other faces, endings or oxygen contents can give very different values."], "substrate": {"formula": "CaO", "space_group": "Fm-3m", "lattice_lengths_A": [4.793, 4.793, 4.793], "face": "(100)", "cells_in_the_ending": 1, "outer_planes_before_relaxing": "CaO, CaO at 2.4 Å", "on_the_relaxed_bare_face": "each element's outermost atom lies at a depth of 0.0 Å for Ca and 0.0 Å for O", "hse06_gap_eV": 5.31, "r2scan_rvv10_gap_without_spin_orbit_coupling_eV": 4.16, "spin_orbit_coupling_included": false, "bare_ionisation_energy_eV": 5.2, "bare_electron_affinity_eV": -0.12}, "film": {"formula": "Ti2C", "space_group": "Fd-3m", "lattice_lengths_A": [8.612, 8.612, 8.612], "face": "(110)", "cells_in_the_ending": 1, "outer_planes_before_relaxing": "Ti₂, Ti₄C₂ at 1.5 Å, Ti₄C₂ at 3.0 Å (the cut goes through a plane of Ti₄C₂, and leaves it partly filled, with Ti₂)", "on_the_relaxed_bare_face": "each element's outermost atom lies at a depth of 0.0 Å for Ti and 1.3 Å for C", "note": "The lattice lengths are the unstrained crystal's, and the bare levels the strained film's.", "bare_work_function_eV": 3.6}, "fit": "2 cells of Ti₂C(110) on 9 of CaO(100), with [1-12] along [011], in 103.4 Å² and 240 atoms; the film is strained by +2.2% and −3.6% in the plane and +1.0% along its normal", "values": {"electron_barrier_eV": 1.47, "hole_barrier_eV": 3.84, "work_of_separation_J_per_m2": 1.26, "shortest_distance_across_A": 1.99, "interface_dipole_eV": 2.24}, "standard_errors": {"work_of_separation_J_per_m2": 0.03, "electron_barrier_eV": 0.14, "hole_barrier_eV": 0.14, "interface_dipole_eV": 0.06, "shortest_distance_across_A": 0.04}, "definitions": {"electron_barrier_eV": "The substrate's conduction edge less the Fermi level.", "hole_barrier_eV": "The Fermi level less the substrate's valence edge.", "work_of_separation_J_per_m2": "The energy to part the interface into two relaxed slabs, with the film still strained.", "shortest_distance_across_A": "The shortest distance between an atom of the substrate and one of the film.", "interface_dipole_eV": "How far joining raises the film's levels against the substrate's, from where a common vacuum level puts them.", "standard_errors": "Rough allowances for tied endings, a field in a slab, charge in r²SCAN's bands or a semimetal's gap on the k-mesh. They aren't statistical, and leave out the method's own error."}, "search": ["the learned potential PET-MAD, with D3's dispersion, relaxed 30 placings of 3 pairs of endings, and has a work of separation of 1.39 J/m² for this one", "CaO ends, before relaxing and in one cell of its face, in CaO, CaO at 2.4 Å", "Ti₂C ends, before relaxing and in one cell of its face, in Ti₂, Ti₄C₂ at 1.5 Å, Ti₄C₂ at 3.0 Å (the cut goes through a plane of Ti₄C₂, and leaves it partly filled, with Ti₂)"], "other_endings": ["in the same DFT with Ti₂C ending in Ti₂C, Ti₄C₂ at 1.5 Å, Ti₄C₂ at 3.0 Å (the cut goes through a plane of Ti₄C₂, and leaves it partly filled, with Ti₂C), which ranks 0.04 J/m² behind: electron barrier 1.71 eV, hole barrier 3.61 eV, dipole +2.22 eV and work of separation 1.23 J/m², with a bare work function of 3.81 eV for Ti₂C and Ti–O nearest across (its joined cell's furthest atom, of Ti, moved 0.70 Å)", "in the same DFT with Ti₂C ending in Ti₂C₂, Ti₄C₂ at 1.5 Å, Ti₄C₂ at 3.0 Å (the cut goes through a plane of Ti₄C₂, and leaves it partly filled, with Ti₂C₂), which ranks 0.05 J/m² behind: electron barrier 1.76 eV, hole barrier 3.55 eV, dipole +2.36 eV and work of separation 1.21 J/m², with a bare work function of 4.01 eV for Ti₂C and Ti–O nearest across (its joined cell's furthest atom, of O, moved 1.17 Å; less sure, for the start of a reaction or of mixing)", "another pair of endings ties with the first, in this ranking or in the potential's alone, so its values could have come first"], "bonding": "shortest distance across 1.99 Å (Ti–O, the film's atom first); contacts within 1.17 times their covalent radii and 0.7 Å of both atoms' shortest: Ti–O 3.9 per nm² at 1.99–2.00 Å, Ti–Ca 7.7 per nm² at 3.64–3.79 Å", "structure": {"cell_A": [[-10.168, 0.0, 0.0], [-3.389, -10.168, 0.0], [0.0, 0.0, 44.8]], "symbols": "Ca O Ca O Ca O Ca O Ca O Ca O Ca O Ca O Ca O Ca O Ca O Ca O Ca O Ca O Ca O Ca O Ca O Ca O Ca O Ca O Ca O Ca O Ca O Ca O Ca O Ca O Ca O Ca O Ca O Ca O Ca O Ca O Ca O Ca O Ca O Ca O Ca O Ca O Ca O Ca O Ca O Ca O Ca O Ca O Ca O Ca O Ca O Ca O Ca O Ca O Ca O Ca O Ca O Ca O Ca O Ca O Ca O Ca O Ca O Ca O Ca O Ca O Ca O Ca O Ca O Ca O Ca O Ca O Ca O Ca O Ca O Ca O C C Ti Ti Ti Ti Ti Ti C C Ti Ti C C Ti Ti Ti Ti Ti Ti C C Ti Ti C C Ti Ti Ti Ti Ti Ti C C Ti Ti C C Ti Ti Ti Ti Ti Ti C C Ti Ti C C Ti Ti Ti Ti Ti Ti C C Ti Ti C C Ti Ti Ti Ti Ti Ti C C Ti Ti C C Ti Ti Ti Ti Ti Ti C C Ti Ti C C Ti Ti Ti Ti Ti Ti C C Ti Ti", "substrate_atoms": 144, "positions_from_the_learned_potential_A": [[-8.47, -5.09, 7.02], [-10.17, -6.78, 7.05], [-10.17, -6.78, 9.39], [-8.47, -5.08, 9.4], [-8.47, -5.08, 11.78], [-10.17, -6.78, 11.78], [-10.17, -6.78, 14.18], [-8.47, -5.08, 14.18], [-8.47, -5.08, 16.57], [-10.17, -6.78, 16.57], [-10.17, -6.78, 18.97], [-8.47, -5.08, 18.97], [-8.49, -5.08, 21.31], [-10.14, -6.74, 21.39], [-10.21, -6.85, 23.86], [-8.36, -5.12, 23.85], [-8.47, -1.7, 7.02], [-10.17, -3.39, 7.05], [-10.17, -3.39, 9.39], [-8.47, -1.69, 9.4], [-8.47, -1.69, 11.78], [-10.17, -3.39, 11.78], [-10.17, -3.39, 14.18], [-8.47, -1.69, 14.18], [-8.47, -1.69, 16.57], [-10.17, -3.39, 16.57], [-10.17, -3.39, 18.97], [-8.47, -1.69, 18.97], [-8.46, -1.7, 21.37], [-10.17, -3.38, 21.41], [-10.35, -3.54, 23.7], [-8.56, -1.87, 23.94], [-5.08, -5.09, 7.02], [-6.78, -6.78, 7.05], [-6.78, -6.78, 9.39], [-5.08, -5.08, 9.4], [-5.08, -5.08, 11.78], [-6.78, -6.78, 11.78], [-6.78, -6.78, 14.18], [-5.08, -5.08, 14.18], [-5.08, -5.08, 16.57], [-6.78, -6.78, 16.57], [-6.78, -6.78, 18.97], [-5.08, -5.08, 18.97], [-5.02, -5.05, 21.34], [-6.78, -6.78, 21.32], [-6.78, -6.78, 23.5], [-5.06, -5.08, 23.66], [-5.08, -1.7, 7.02], [-6.78, -3.39, 7.05], [-6.78, -3.39, 9.39], [-5.08, -1.69, 9.4], [-5.08, -1.69, 11.78], [-6.78, -3.39, 11.78], [-6.78, -3.39, 14.18], [-5.08, -1.69, 14.18], [-5.08, -1.69, 16.57], [-6.78, -3.39, 16.57], [-6.78, -3.39, 18.97], [-5.08, -1.69, 18.97], [-5.08, -1.69, 21.34], [-6.8, -3.4, 21.37], [-6.62, -3.35, 23.7], [-5.08, -1.69, 23.63], [-8.47, -8.48, 7.02], [-6.78, -0.0, 7.05], [-6.78, -0.0, 9.39], [-8.47, -8.47, 9.4], [-8.47, -8.47, 11.78], [-6.78, 0.0, 11.78], [-10.17, -10.17, 14.18], [-8.47, -8.47, 14.18], [-8.47, -8.47, 16.57], [-6.78, 0.0, 16.57], [-6.78, 0.0, 18.97], [-8.47, -8.47, 18.97], [-8.53, -8.5, 21.34], [-6.8, -0.03, 21.39], [-10.09, -10.16, 24.11], [-8.48, -8.47, 23.66], [-11.86, -5.09, 7.02], [-3.39, -6.78, 7.05], [-3.39, -6.78, 9.39], [-1.7, -5.08, 9.4], [-1.69, -5.08, 11.78], [-3.39, -6.78, 11.78], [-3.39, -6.78, 14.18], [-1.69, -5.08, 14.18], [-1.69, -5.08, 16.57], [-3.39, -6.78, 16.57], [-3.39, -6.78, 18.97], [-1.69, -5.08, 18.97], [-1.74, -5.1, 21.34], [-3.42, -6.81, 21.38], [-3.34, -6.71, 23.86], [-1.76, -5.09, 23.63], [-1.69, -1.7, 7.02], [-3.39, -3.39, 7.05], [-3.39, -3.39, 9.39], [-1.7, -1.69, 9.4], [-1.69, -1.69, 11.78], [-3.39, -3.39, 11.78], [-3.39, -3.39, 14.18], [-1.69, -1.69, 14.18], [-1.69, -1.69, 16.57], [-3.39, -3.39, 16.57], [-3.39, -3.39, 18.97], [-1.69, -1.69, 18.97], [-1.71, -1.69, 21.37], [-3.36, -3.35, 21.38], [-3.46, -3.39, 24.12], [-1.61, -1.52, 23.94], [-5.08, -8.48, 7.02], [-3.39, -0.0, 7.05], [-3.39, -0.0, 9.39], [-5.08, -8.47, 9.4], [-5.08, -8.47, 11.78], [-3.39, 0.0, 11.78], [-3.39, 0.0, 14.18], [-5.08, -8.47, 14.18], [-5.08, -8.47, 16.57], [-3.39, 0.0, 16.57], [-6.78, -10.17, 18.97], [-5.08, -8.47, 18.97], [-5.07, -8.48, 21.31], [-6.75, -10.15, 21.37], [-3.53, -0.03, 23.71], [-5.19, -8.43, 23.85], [-11.86, -8.48, 7.02], [-10.17, -0.0, 7.05], [-10.17, -0.0, 9.39], [-11.86, -8.47, 9.4], [-11.86, -8.47, 11.78], [-10.17, 0.0, 11.78], [-10.17, 0.0, 14.18], [-11.86, -8.47, 14.18], [-11.86, -8.47, 16.57], [-10.17, 0.0, 16.57], [-3.39, -10.17, 18.97], [-11.86, -8.47, 18.97], [-11.81, -8.46, 21.34], [-10.17, -0.0, 21.41], [-13.36, -10.02, 23.7], [-11.79, -8.47, 23.63], [-4.11, -6.62, 37.78], [-9.43, -6.94, 37.78], [-4.21, -2.95, 37.71], [-2.56, -5.53, 37.71], [-10.07, -5.65, 36.39], [-6.86, -2.82, 36.39], [-8.49, -7.98, 36.36], [-5.05, -5.57, 36.36], [-3.38, -4.24, 36.32], [-5.08, -1.7, 36.33], [-2.54, -5.52, 34.87], [-4.22, -2.96, 34.87], [-9.3, -6.78, 34.84], [-7.63, -1.69, 34.84], [-9.3, -2.95, 34.7], [-7.63, -5.51, 34.7], [-5.05, -5.61, 33.3], [-8.49, -7.94, 33.3], [-6.81, -2.91, 33.3], [-10.12, -5.55, 33.3], [-8.46, -4.23, 33.28], [-6.77, -6.78, 33.28], [-7.63, -5.52, 31.86], [-9.29, -2.94, 31.86], [-7.62, -1.69, 31.76], [-9.31, -6.78, 31.77], [-4.21, -2.94, 31.67], [-5.94, -0.44, 31.67], [-10.12, -5.61, 30.21], [-6.8, -2.84, 30.25], [-8.48, -7.98, 30.2], [-5.06, -5.57, 30.2], [-3.4, -4.26, 30.25], [-5.07, -1.7, 30.25], [-5.93, -0.41, 28.82], [-4.22, -2.98, 28.82], [-9.29, -6.77, 28.65], [-7.59, -1.65, 28.74], [-9.25, -2.9, 28.68], [-7.57, -5.53, 28.53], [-5.02, -5.66, 27.07], [-8.52, -7.9, 27.08], [-6.7, -2.89, 27.28], [-10.13, -5.46, 27.28], [-8.47, -4.1, 27.24], [-6.77, -6.78, 26.82], [-7.9, -5.29, 25.77], [-8.88, -2.48, 25.81], [-7.5, -1.53, 37.78], [-2.65, -1.86, 37.78], [-10.99, -8.03, 37.71], [-5.95, -0.44, 37.71], [-3.29, -0.56, 36.39], [-3.47, -7.91, 36.39], [-1.71, -2.9, 36.36], [-8.44, -0.48, 36.36], [-10.16, -9.32, 36.32], [-11.85, -6.78, 36.33], [-5.92, -0.43, 34.87], [-11.0, -8.04, 34.87], [-2.52, -1.7, 34.84], [-4.24, -6.77, 34.84], [-5.91, -8.04, 34.7], [-0.85, -0.43, 34.7], [-8.44, -0.53, 33.3], [-1.71, -2.85, 33.3], [-3.42, -8.0, 33.3], [-3.34, -0.47, 33.3], [-5.07, -9.32, 33.28], [-10.16, -1.69, 33.28], [-0.86, -0.44, 31.86], [-5.9, -8.03, 31.86], [-4.23, -6.77, 31.76], [-2.53, -1.69, 31.77], [-10.99, -8.03, 31.67], [-2.55, -5.52, 31.67], [-3.36, -0.54, 30.25], [-3.42, -7.94, 30.21], [-1.73, -2.94, 30.26], [-8.42, -0.44, 30.26], [-10.14, -9.3, 30.25], [-11.85, -6.78, 30.23], [-2.57, -5.54, 28.79], [-10.97, -8.01, 28.79], [-2.56, -1.74, 28.74], [-4.25, -6.78, 28.65], [-5.97, -8.02, 28.54], [-0.9, -0.49, 28.69], [-8.47, -0.43, 27.35], [-1.69, -2.96, 27.35], [-3.41, -8.1, 27.28], [-3.45, -0.5, 27.28], [-5.07, -9.46, 27.24], [-10.16, -1.7, 27.25], [-1.27, -0.91, 25.81], [-5.64, -8.27, 25.77]], "relaxed_positions_A": [[-8.47, -5.09, 7.02], [-10.17, -6.78, 7.05], [-10.17, -6.78, 9.39], [-8.47, -5.08, 9.4], [-8.47, -5.08, 11.78], [-10.17, -6.78, 11.78], [-10.17, -6.78, 14.18], [-8.47, -5.08, 14.18], [-8.47, -5.08, 16.57], [-10.17, -6.78, 16.57], [-10.17, -6.78, 18.97], [-8.47, -5.08, 18.97], [-8.48, -5.08, 21.33], [-10.14, -6.75, 21.36], [-10.22, -6.85, 23.89], [-8.35, -5.12, 23.87], [-8.47, -1.7, 7.02], [-10.17, -3.39, 7.05], [-10.17, -3.39, 9.39], [-8.47, -1.69, 9.4], [-8.47, -1.69, 11.78], [-10.17, -3.39, 11.78], [-10.17, -3.39, 14.18], [-8.47, -1.69, 14.18], [-8.47, -1.69, 16.57], [-10.17, -3.39, 16.57], [-10.17, -3.39, 18.97], [-8.47, -1.69, 18.97], [-8.45, -1.7, 21.38], [-10.17, -3.38, 21.38], [-10.35, -3.55, 23.68], [-8.57, -1.87, 23.95], [-5.08, -5.09, 7.02], [-6.78, -6.78, 7.05], [-6.78, -6.78, 9.39], [-5.08, -5.08, 9.4], [-5.08, -5.08, 11.78], [-6.78, -6.78, 11.78], [-6.78, -6.78, 14.18], [-5.08, -5.08, 14.18], [-5.08, -5.08, 16.57], [-6.78, -6.78, 16.57], [-6.78, -6.78, 18.97], [-5.08, -5.08, 18.97], [-5.02, -5.06, 21.35], [-6.78, -6.78, 21.3], [-6.78, -6.78, 23.5], [-5.06, -5.09, 23.64], [-5.08, -1.7, 7.02], [-6.78, -3.39, 7.05], [-6.78, -3.39, 9.39], [-5.08, -1.69, 9.4], [-5.08, -1.69, 11.78], [-6.78, -3.39, 11.78], [-6.78, -3.39, 14.18], [-5.08, -1.69, 14.18], [-5.08, -1.69, 16.57], [-6.78, -3.39, 16.57], [-6.78, -3.39, 18.97], [-5.08, -1.69, 18.97], [-5.09, -1.69, 21.35], [-6.8, -3.4, 21.36], [-6.61, -3.36, 23.73], [-5.08, -1.69, 23.62], [-8.47, -8.48, 7.02], [-6.78, -0.0, 7.05], [-6.78, -0.0, 9.39], [-8.47, -8.47, 9.4], [-8.47, -8.47, 11.78], [-6.78, 0.0, 11.78], [-10.17, -10.17, 14.18], [-8.47, -8.47, 14.18], [-8.47, -8.47, 16.57], [-6.78, 0.0, 16.57], [-6.78, 0.0, 18.97], [-8.47, -8.47, 18.97], [-8.53, -8.5, 21.35], [-6.8, -0.03, 21.35], [-10.09, -10.14, 24.09], [-8.49, -8.46, 23.64], [-11.86, -5.09, 7.02], [-3.39, -6.78, 7.05], [-3.39, -6.78, 9.39], [-1.7, -5.08, 9.4], [-1.69, -5.08, 11.78], [-3.39, -6.78, 11.78], [-3.39, -6.78, 14.18], [-1.69, -5.08, 14.18], [-1.69, -5.08, 16.57], [-3.39, -6.78, 16.57], [-3.39, -6.78, 18.97], [-1.69, -5.08, 18.97], [-1.74, -5.11, 21.34], [-3.42, -6.81, 21.36], [-3.33, -6.7, 23.89], [-1.75, -5.09, 23.59], [-1.69, -1.7, 7.02], [-3.39, -3.39, 7.05], [-3.39, -3.39, 9.39], [-1.7, -1.69, 9.4], [-1.69, -1.69, 11.78], [-3.39, -3.39, 11.78], [-3.39, -3.39, 14.18], [-1.69, -1.69, 14.18], [-1.69, -1.69, 16.57], [-3.39, -3.39, 16.57], [-3.39, -3.39, 18.97], [-1.69, -1.69, 18.97], [-1.71, -1.69, 21.38], [-3.36, -3.35, 21.36], [-3.44, -3.41, 24.03], [-1.6, -1.52, 23.94], [-5.08, -8.48, 7.02], [-3.39, -0.0, 7.05], [-3.39, -0.0, 9.39], [-5.08, -8.47, 9.4], [-5.08, -8.47, 11.78], [-3.39, 0.0, 11.78], [-3.39, 0.0, 14.18], [-5.08, -8.47, 14.18], [-5.08, -8.47, 16.57], [-3.39, 0.0, 16.57], [-6.78, -10.17, 18.97], [-5.08, -8.47, 18.97], [-5.07, -8.48, 21.33], [-6.75, -10.16, 21.36], [-3.55, -0.03, 23.72], [-5.2, -8.43, 23.87], [-11.86, -8.48, 7.02], [-10.17, -0.0, 7.05], [-10.17, -0.0, 9.39], [-11.86, -8.47, 9.4], [-11.86, -8.47, 11.78], [-10.17, 0.0, 11.78], [-10.17, 0.0, 14.18], [-11.86, -8.47, 14.18], [-11.86, -8.47, 16.57], [-10.17, 0.0, 16.57], [-3.39, -10.17, 18.97], [-11.86, -8.47, 18.97], [-11.82, -8.45, 21.34], [-10.17, -0.0, 21.38], [-13.37, -10.01, 23.68], [-11.8, -8.46, 23.6], [-4.12, -6.62, 37.86], [-9.44, -6.95, 37.86], [-4.22, -2.95, 37.79], [-2.56, -5.53, 37.79], [-10.07, -5.65, 36.48], [-6.87, -2.83, 36.48], [-8.49, -7.99, 36.45], [-5.06, -5.57, 36.45], [-3.38, -4.24, 36.41], [-5.08, -1.7, 36.42], [-2.54, -5.52, 34.95], [-4.23, -2.96, 34.95], [-9.3, -6.78, 34.93], [-7.63, -1.69, 34.93], [-9.3, -2.96, 34.79], [-7.64, -5.52, 34.79], [-5.05, -5.61, 33.38], [-8.5, -7.94, 33.38], [-6.81, -2.92, 33.39], [-10.13, -5.56, 33.39], [-8.47, -4.24, 33.37], [-6.78, -6.78, 33.37], [-7.64, -5.52, 31.95], [-9.3, -2.95, 31.95], [-7.62, -1.69, 31.85], [-9.32, -6.78, 31.85], [-4.21, -2.95, 31.76], [-5.95, -0.44, 31.76], [-10.12, -5.62, 30.3], [-6.8, -2.84, 30.33], [-8.5, -7.97, 30.27], [-5.05, -5.58, 30.26], [-3.41, -4.26, 30.33], [-5.08, -1.69, 30.33], [-5.92, -0.41, 28.89], [-4.24, -2.98, 28.89], [-9.31, -6.75, 28.73], [-7.6, -1.65, 28.81], [-9.27, -2.9, 28.74], [-7.59, -5.53, 28.6], [-5.0, -5.71, 27.14], [-8.55, -7.84, 27.14], [-6.76, -2.89, 27.34], [-10.15, -5.46, 27.32], [-8.49, -4.12, 27.3], [-6.77, -6.78, 26.91], [-7.89, -5.31, 25.8], [-8.92, -2.5, 25.82], [-7.51, -1.53, 37.86], [-2.66, -1.86, 37.86], [-11.0, -8.04, 37.79], [-5.95, -0.44, 37.79], [-3.3, -0.57, 36.48], [-3.48, -7.91, 36.48], [-1.71, -2.9, 36.45], [-8.45, -0.49, 36.45], [-10.16, -9.32, 36.41], [-11.86, -6.78, 36.42], [-5.93, -0.44, 34.95], [-11.01, -8.04, 34.95], [-2.53, -1.7, 34.93], [-4.24, -6.78, 34.93], [-5.91, -8.04, 34.79], [-0.86, -0.43, 34.79], [-8.44, -0.53, 33.38], [-1.72, -2.86, 33.38], [-3.42, -8.0, 33.39], [-3.35, -0.47, 33.39], [-5.08, -9.32, 33.37], [-10.17, -1.7, 33.37], [-0.86, -0.44, 31.95], [-5.91, -8.03, 31.95], [-4.23, -6.78, 31.85], [-2.54, -1.69, 31.85], [-10.99, -8.03, 31.76], [-2.56, -5.52, 31.76], [-3.36, -0.55, 30.33], [-3.43, -7.94, 30.3], [-1.75, -2.95, 30.33], [-8.41, -0.44, 30.33], [-10.14, -9.3, 30.33], [-11.86, -6.78, 30.32], [-2.57, -5.53, 28.87], [-10.98, -8.02, 28.87], [-2.57, -1.74, 28.81], [-4.24, -6.81, 28.72], [-5.96, -8.02, 28.59], [-0.9, -0.49, 28.74], [-8.43, -0.47, 27.37], [-1.73, -2.92, 27.37], [-3.4, -8.1, 27.32], [-3.4, -0.5, 27.34], [-5.06, -9.44, 27.29], [-10.17, -1.69, 27.3], [-1.24, -0.89, 25.81], [-5.66, -8.25, 25.8]], "largest_force_eV_per_A": 0.056}, "run_times": ["structure search with the learned potential PET-MAD and D3 (240 atoms): 336 s on 16 vCPUs (Intel Xeon).", "r²SCAN+rVV10 potentials and edges of a bulk crystal in our DFT code (2 atoms): 4 s on 16 vCPUs (AMD EPYC).", "HSE06 band edges of a bulk crystal in our DFT code (2 atoms): 9 s on 16 vCPUs (AMD EPYC).", "r²SCAN+rVV10 relaxation of a slab in our DFT code, 7 runs (96 to 240 atoms): 96 to 1,678 s each on 16 vCPUs (AMD EPYC, Intel Xeon).", "r²SCAN+rVV10 single point of a slab in our DFT code, 3 runs (240 atoms): 429 to 495 s each on 60 vCPUs (Intel Xeon).", "r²SCAN+rVV10 single point of a slab in our DFT code, 4 runs (96 to 144 atoms): 93 to 228 s each on 16 vCPUs (AMD EPYC)."]}